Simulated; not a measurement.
{"series": "The (111) films of Rh (fcc), with O on the upper face", "what_changes": "the thickness", "about": "These values are gathered from the members' own records, and the series may have further members that aren't given here. A pair of members is compared in the methods that have both. The methods disagree on it if two put it in opposite orders, each by more than any stated margin, and it's otherwise too close to tell if one is within that margin. Signs are counted likewise. A percentage is null where the mean size is within the margin. Agreement between methods doesn't show that they're right.", "quantities": [{"quantity": "the ballistic conductance per area along [10-1], in 1/(fΩ m²)", "methods_and_checks": ["Plane-wave DFT in VASP, for perfect, free-standing cuts through the crystal, relaxed in r²SCAN, and scaled to each other method's lattice. The cover has one atom in every 2 repeats of the bare film, or 8.0 per nm². It's perfectly ordered, so it changes the bands but scatters nothing. Its atoms lie 2.7 Å apart, in rows that are 4.7 Å apart and run at 60° to [10-1] and 30° to [1-21]. Sizes are nominal. The ballistic conductance counts the open channels at 300 K, and isn't a resistivity. It hasn't been checked against measurements."], "members": [{"member": "0.66 nm, of Rh6O", "note": "It has moments in r²SCAN, unlike the bulk in these runs. r²SCAN tends to overestimate a metal's moments, so they may be too large or spurious. The methods differ by over half on the largest moment, which is part of their spread.", "r²SCAN": 1.34, "PBEsol": 1.5, "RPBE": 1.41}, {"member": "1.10 nm, of Rh10O", "note": "It has moments in r²SCAN, unlike the bulk in these runs. r²SCAN tends to overestimate a metal's moments, so they may be too large or spurious. The methods differ by over half on the largest moment, which is part of their spread.", "r²SCAN": 1.51, "PBEsol": 1.56, "RPBE": 1.49}, {"member": "1.76 nm, of Rh16O", "note": "It has moments in r²SCAN, unlike the bulk in these runs. r²SCAN tends to overestimate a metal's moments, so they may be too large or spurious. The methods differ by over half on the largest moment, which is part of their spread. Of the bare film. The density hadn't fully settled in the relaxation's last step, so the structure and the moments that are listed with it are less sure. Of the bare film. The largest moment in r²SCAN was 0.44 μB in the relaxation, and 0.25 μB in a final run from those moments, with a narrower smearing and denser k-points, so the moments are unsure.", "r²SCAN": 1.51, "PBEsol": 1.54, "RPBE": 1.49}, {"member": "3.08 nm, of Rh28O", "note": "Of the bare film. It has moments in r²SCAN, unlike the bulk in these runs. r²SCAN tends to overestimate a metal's moments, so they may be too large or spurious. Of the bare film. The methods differ by over half on the largest moment, which is part of their spread.", "r²SCAN": 1.54, "PBEsol": 1.55, "RPBE": 1.5}], "agreement": {"margin": 0.07, "all methods": {"on_each_member's_sign": {"agree": 4, "disagree": 0}, "on_each_pair's_order": {"agree": 0, "disagree": 0, "too_close_to_tell": 6}}, "PBEsol against r²SCAN": {"on_each_member's_sign": {"agree": 4, "disagree": 0}, "on_each_pair's_order": {"agree": 0, "disagree": 0, "too_close_to_tell": 6}, "mean_difference": 0.0625, "mean_absolute_difference_as_percent_of_the_mean_size": 4.2, "mean_absolute_difference_in_changes_between_members_as_percent_of_their_mean_size": 78.3}, "RPBE against r²SCAN": {"on_each_member's_sign": {"agree": 4, "disagree": 0}, "on_each_pair's_order": {"agree": 3, "disagree": 0, "too_close_to_tell": 3}, "mean_difference": -0.0025, "mean_absolute_difference_as_percent_of_the_mean_size": 2.5, "mean_absolute_difference_in_changes_between_members_as_percent_of_their_mean_size": 55.0}}}, {"quantity": "the ballistic conductance per area along [1-21], in 1/(fΩ m²)", "methods_and_checks": ["Plane-wave DFT in VASP, for perfect, free-standing cuts through the crystal, relaxed in r²SCAN, and scaled to each other method's lattice. The cover has one atom in every 2 repeats of the bare film, or 8.0 per nm². It's perfectly ordered, so it changes the bands but scatters nothing. Its atoms lie 2.7 Å apart, in rows that are 4.7 Å apart and run at 60° to [10-1] and 30° to [1-21]. Sizes are nominal. The ballistic conductance counts the open channels at 300 K, and isn't a resistivity. It hasn't been checked against measurements."], "members": [{"member": "0.66 nm, of Rh6O", "note": "It has moments in r²SCAN, unlike the bulk in these runs. r²SCAN tends to overestimate a metal's moments, so they may be too large or spurious. The methods differ by over half on the largest moment, which is part of their spread.", "r²SCAN": 1.44, "PBEsol": 1.53, "RPBE": 1.47}, {"member": "1.10 nm, of Rh10O", "note": "It has moments in r²SCAN, unlike the bulk in these runs. r²SCAN tends to overestimate a metal's moments, so they may be too large or spurious. The methods differ by over half on the largest moment, which is part of their spread.", "r²SCAN": 1.57, "PBEsol": 1.61, "RPBE": 1.55}, {"member": "1.76 nm, of Rh16O", "note": "It has moments in r²SCAN, unlike the bulk in these runs. r²SCAN tends to overestimate a metal's moments, so they may be too large or spurious. The methods differ by over half on the largest moment, which is part of their spread. Of the bare film. The density hadn't fully settled in the relaxation's last step, so the structure and the moments that are listed with it are less sure. Of the bare film. The largest moment in r²SCAN was 0.44 μB in the relaxation, and 0.25 μB in a final run from those moments, with a narrower smearing and denser k-points, so the moments are unsure.", "r²SCAN": 1.56, "PBEsol": 1.59, "RPBE": 1.53}, {"member": "3.08 nm, of Rh28O", "note": "Of the bare film. It has moments in r²SCAN, unlike the bulk in these runs. r²SCAN tends to overestimate a metal's moments, so they may be too large or spurious. Of the bare film. The methods differ by over half on the largest moment, which is part of their spread.", "r²SCAN": 1.56, "PBEsol": 1.58, "RPBE": 1.53}], "agreement": {"margin": 0.07, "all methods": {"on_each_member's_sign": {"agree": 4, "disagree": 0}, "on_each_pair's_order": {"agree": 1, "disagree": 0, "too_close_to_tell": 5}}, "PBEsol against r²SCAN": {"on_each_member's_sign": {"agree": 4, "disagree": 0}, "on_each_pair's_order": {"agree": 1, "disagree": 0, "too_close_to_tell": 5}, "mean_difference": 0.045, "mean_absolute_difference_as_percent_of_the_mean_size": 2.9, "mean_absolute_difference_in_changes_between_members_as_percent_of_their_mean_size": null}, "RPBE against r²SCAN": {"on_each_member's_sign": {"agree": 4, "disagree": 0}, "on_each_pair's_order": {"agree": 1, "disagree": 0, "too_close_to_tell": 5}, "mean_difference": -0.0125, "mean_absolute_difference_as_percent_of_the_mean_size": 1.8, "mean_absolute_difference_in_changes_between_members_as_percent_of_their_mean_size": null}}}, {"quantity": "the adsorption energy over half a molecule, in eV", "methods_and_checks": ["Plane-wave DFT in VASP, for perfect, free-standing cuts through the crystal, relaxed in r²SCAN, and scaled to each other method's lattice. The cover has one atom in every 2 repeats of the bare film, or 8.0 per nm². It's perfectly ordered, so it changes the bands but scatters nothing. Its atoms lie 2.7 Å apart, in rows that are 4.7 Å apart and run at 60° to [10-1] and 30° to [1-21]. Sizes are nominal. The ballistic conductance counts the open channels at 300 K, and isn't a resistivity. It hasn't been checked against measurements."], "members": [{"member": "0.66 nm, of Rh6O", "note": "It has moments in r²SCAN, unlike the bulk in these runs. r²SCAN tends to overestimate a metal's moments, so they may be too large or spurious. The methods differ by over half on the largest moment, which is part of their spread.", "r²SCAN": -1.89, "PBEsol": -1.93, "RPBE": -1.42}, {"member": "1.10 nm, of Rh10O", "note": "It has moments in r²SCAN, unlike the bulk in these runs. r²SCAN tends to overestimate a metal's moments, so they may be too large or spurious. The methods differ by over half on the largest moment, which is part of their spread.", "r²SCAN": -2.01, "PBEsol": -2.1, "RPBE": -1.59}, {"member": "1.76 nm, of Rh16O", "note": "It has moments in r²SCAN, unlike the bulk in these runs. r²SCAN tends to overestimate a metal's moments, so they may be too large or spurious. The methods differ by over half on the largest moment, which is part of their spread. Of the bare film. The density hadn't fully settled in the relaxation's last step, so the structure and the moments that are listed with it are less sure. Of the bare film. The largest moment in r²SCAN was 0.44 μB in the relaxation, and 0.25 μB in a final run from those moments, with a narrower smearing and denser k-points, so the moments are unsure.", "r²SCAN": -1.99, "PBEsol": -2.07, "RPBE": -1.56}, {"member": "3.08 nm, of Rh28O", "note": "Of the bare film. It has moments in r²SCAN, unlike the bulk in these runs. r²SCAN tends to overestimate a metal's moments, so they may be too large or spurious. Of the bare film. The methods differ by over half on the largest moment, which is part of their spread.", "r²SCAN": -1.99, "PBEsol": -2.08, "RPBE": -1.56}], "agreement": {"margin": 0.03, "all methods": {"on_each_member's_sign": {"agree": 4, "disagree": 0}, "on_each_pair's_order": {"agree": 3, "disagree": 0, "too_close_to_tell": 3}}, "PBEsol against r²SCAN": {"on_each_member's_sign": {"agree": 4, "disagree": 0}, "on_each_pair's_order": {"agree": 3, "disagree": 0, "too_close_to_tell": 3}, "mean_difference": -0.075, "mean_absolute_difference_as_percent_of_the_mean_size": 3.8, "mean_absolute_difference_in_changes_between_members_as_percent_of_their_mean_size": 44.4}, "RPBE against r²SCAN": {"on_each_member's_sign": {"agree": 4, "disagree": 0}, "on_each_pair's_order": {"agree": 3, "disagree": 0, "too_close_to_tell": 3}, "mean_difference": 0.437, "mean_absolute_difference_as_percent_of_the_mean_size": 22.2, "mean_absolute_difference_in_changes_between_members_as_percent_of_their_mean_size": 41.7}}}]}